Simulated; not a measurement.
{"series": "Clusters of 4 atoms on α-cristobalite SiO₂(101) with 4.9 Si–H per nm²", "what_changes": "the metal", "about": "These values are gathered from the members' own records, and the series may have further members that aren't given here. A pair of members is compared in the methods that have both. The methods disagree on it if two put it in opposite orders, each by more than any stated margin, and it's otherwise too close to tell if one is within that margin. Signs are counted likewise. A percentage is null where the mean size is within the margin. Agreement between methods doesn't show that they're right.", "quantities": [{"quantity": "binding per atom, against lone adatoms, in eV", "methods_and_checks": ["Slab DFT in our DFT code, on the lowest flat and heaped clusters that a search with learned potentials and DFT found. Each semilocal method relaxed those, and any hybrid's or VASP's values are single points. A positive binding is a gain. One that breaks or much stretches a bond of the slab counts as reacted, and is used only where no other was found, or where most clusters react. A cluster is heaped if an atom sits on top of others, or stands over 1.2 Å above one and clearly further from the slab, so an upright one counts. Any other is called flat, and can be tilted, puckered or even three-dimensional. Either may be a saddle. This method missed our own marks against measurements. In r²SCAN+rVV10, dimers' binding on metals had a median error of 47% (0.09 eV; always guessing the measured median gives 34%), too strong in 6 of 14, with the right sign in 10 of 11 changes over 0.1 eV. Lone atoms' binding, nearly all on metals, had a median error of 26% (0.53 eV; always guessing the measured median gives 15%), too strong in 21 of 26, with the right sign in 48 of 62 changes over 0.1 eV. Whether the flat cluster of six is the lower gave the observed wetting in 50 of 59 pairs, and wrongly said 'wets' in 9 and 'does not wet' in 0, while guessing that metals alone are wetted gets 50. No nitride, silica or passivated face was among these. The search can miss a form's lowest cluster, and the slab, its mesh or a sheet's cell can be too small. A search of twice the effort from another seed, on 25 random pairs whose surface mostly stays intact, ended over 0.1 eV lower for 8 of 129 structures and as much higher for 1 (by at most 1.2 eV, or 11% of that one's binding against free atoms). It found 6 forms that the first hadn't, and missed 3. With a denser mesh (and a metal one layer thicker) or a wider sheet, the binding per atom of 12 clusters of four against free atoms moved by at most 0.09 eV (2%). Heaped less flat moved by at most 0.11 eV (10% of its mean size), but for one case whose new search missed the lowest heap, by 2.0 eV."], "members": [{"member": "Co", "note": "A reacted structure lies 0.8 eV lower in r²SCAN+rVV10. Its own record lists doubts.", "r²SCAN+rVV10": 1.94, "HSE06+D3(BJ)": 1.48}, {"member": "Cu", "note": "A reacted structure lies 0.5 eV lower in r²SCAN+rVV10. Its own record lists doubts.", "r²SCAN+rVV10": 1.76, "PBEsol": 1.98, "rev-vdW-DF2": 1.66, "HSE06+D3(BJ)": 1.5}, {"member": "Mo", "note": "Its flat form's atoms differ in height by 1.0 Å, so that form isn't a level layer. A reacted structure lies 2.2 eV lower in r²SCAN+rVV10. Its own record lists doubts.", "r²SCAN+rVV10": 2.12, "PBEsol": 3.39, "rev-vdW-DF2": 3.03, "HSE06+D3(BJ)": 1.86}, {"member": "W", "note": "A reacted structure lies 3.6 eV lower in r²SCAN+rVV10. Its own record lists doubts.", "r²SCAN+rVV10": 3.22, "PBEsol": 4.08, "rev-vdW-DF2": 3.97, "HSE06+D3(BJ)": 2.92}], "agreement": {"margin": 0.04, "all methods": {"on_each_member's_sign": {"agree": 4, "disagree": 0}, "on_each_pair's_order": {"agree": 5, "disagree": 0, "too_close_to_tell": 1}}, "HSE06+D3(BJ) against r²SCAN+rVV10": {"on_each_member's_sign": {"agree": 4, "disagree": 0}, "on_each_pair's_order": {"agree": 5, "disagree": 0, "too_close_to_tell": 1}, "mean_difference": -0.32, "mean_absolute_difference_as_percent_of_the_mean_size": 14.2, "mean_absolute_difference_in_changes_between_members_as_percent_of_their_mean_size": 14.0}, "PBEsol against r²SCAN+rVV10": {"on_each_member's_sign": {"agree": 3, "disagree": 0}, "on_each_pair's_order": {"agree": 3, "disagree": 0}, "mean_difference": 0.783, "mean_absolute_difference_as_percent_of_the_mean_size": 33.1, "mean_absolute_difference_in_changes_between_members_as_percent_of_their_mean_size": 71.9}, "rev-vdW-DF2 against r²SCAN+rVV10": {"on_each_member's_sign": {"agree": 3, "disagree": 0}, "on_each_pair's_order": {"agree": 3, "disagree": 0}, "mean_difference": 0.52, "mean_absolute_difference_as_percent_of_the_mean_size": 24.8, "mean_absolute_difference_in_changes_between_members_as_percent_of_their_mean_size": 69.2}}}, {"quantity": "energy per atom over the bulk metal, in eV", "methods_and_checks": ["Slab DFT in our DFT code, on the lowest flat and heaped clusters that a search with learned potentials and DFT found. Each semilocal method relaxed those, and any hybrid's or VASP's values are single points. A positive binding is a gain. One that breaks or much stretches a bond of the slab counts as reacted, and is used only where no other was found, or where most clusters react. A cluster is heaped if an atom sits on top of others, or stands over 1.2 Å above one and clearly further from the slab, so an upright one counts. Any other is called flat, and can be tilted, puckered or even three-dimensional. Either may be a saddle. This method missed our own marks against measurements. In r²SCAN+rVV10, dimers' binding on metals had a median error of 47% (0.09 eV; always guessing the measured median gives 34%), too strong in 6 of 14, with the right sign in 10 of 11 changes over 0.1 eV. Lone atoms' binding, nearly all on metals, had a median error of 26% (0.53 eV; always guessing the measured median gives 15%), too strong in 21 of 26, with the right sign in 48 of 62 changes over 0.1 eV. Whether the flat cluster of six is the lower gave the observed wetting in 50 of 59 pairs, and wrongly said 'wets' in 9 and 'does not wet' in 0, while guessing that metals alone are wetted gets 50. No nitride, silica or passivated face was among these. The search can miss a form's lowest cluster, and the slab, its mesh or a sheet's cell can be too small. A search of twice the effort from another seed, on 25 random pairs whose surface mostly stays intact, ended over 0.1 eV lower for 8 of 129 structures and as much higher for 1 (by at most 1.2 eV, or 11% of that one's binding against free atoms). It found 6 forms that the first hadn't, and missed 3. With a denser mesh (and a metal one layer thicker) or a wider sheet, the binding per atom of 12 clusters of four against free atoms moved by at most 0.09 eV (2%). Heaped less flat moved by at most 0.11 eV (10% of its mean size), but for one case whose new search missed the lowest heap, by 2.0 eV."], "members": [{"member": "Co", "note": "A reacted structure lies 0.8 eV lower in r²SCAN+rVV10. Its own record lists doubts.", "r²SCAN+rVV10": 2.51}, {"member": "Cu", "note": "A reacted structure lies 0.5 eV lower in r²SCAN+rVV10. Its own record lists doubts.", "r²SCAN+rVV10": 2.02, "PBEsol": 1.88, "rev-vdW-DF2": 1.77}, {"member": "Mo", "note": "Its flat form's atoms differ in height by 1.0 Å, so that form isn't a level layer. A reacted structure lies 2.2 eV lower in r²SCAN+rVV10. Its own record lists doubts.", "r²SCAN+rVV10": 3.63, "PBEsol": 3.61, "rev-vdW-DF2": 3.51}, {"member": "W", "note": "A reacted structure lies 3.6 eV lower in r²SCAN+rVV10. Its own record lists doubts.", "r²SCAN+rVV10": 4.71, "PBEsol": 4.56, "rev-vdW-DF2": 4.36}], "agreement": {"margin": 0.04, "all methods": {"on_each_member's_sign": {"agree": 3, "disagree": 0}, "on_each_pair's_order": {"agree": 3, "disagree": 0}}, "PBEsol against r²SCAN+rVV10": {"on_each_member's_sign": {"agree": 3, "disagree": 0}, "on_each_pair's_order": {"agree": 3, "disagree": 0}, "mean_difference": -0.103, "mean_absolute_difference_as_percent_of_the_mean_size": 3.0, "mean_absolute_difference_in_changes_between_members_as_percent_of_their_mean_size": 4.8}, "rev-vdW-DF2 against r²SCAN+rVV10": {"on_each_member's_sign": {"agree": 3, "disagree": 0}, "on_each_pair's_order": {"agree": 3, "disagree": 0}, "mean_difference": -0.24, "mean_absolute_difference_as_percent_of_the_mean_size": 6.9, "mean_absolute_difference_in_changes_between_members_as_percent_of_their_mean_size": 8.6}}}, {"quantity": "heaped less flat, for the whole cluster (positive if flat is lower), in eV", "methods_and_checks": ["Slab DFT in our DFT code, on the lowest flat and heaped clusters that a search with learned potentials and DFT found. Each semilocal method relaxed those, and any hybrid's or VASP's values are single points. A positive binding is a gain. One that breaks or much stretches a bond of the slab counts as reacted, and is used only where no other was found, or where most clusters react. A cluster is heaped if an atom sits on top of others, or stands over 1.2 Å above one and clearly further from the slab, so an upright one counts. Any other is called flat, and can be tilted, puckered or even three-dimensional. Either may be a saddle. This method missed our own marks against measurements. In r²SCAN+rVV10, dimers' binding on metals had a median error of 47% (0.09 eV; always guessing the measured median gives 34%), too strong in 6 of 14, with the right sign in 10 of 11 changes over 0.1 eV. Lone atoms' binding, nearly all on metals, had a median error of 26% (0.53 eV; always guessing the measured median gives 15%), too strong in 21 of 26, with the right sign in 48 of 62 changes over 0.1 eV. Whether the flat cluster of six is the lower gave the observed wetting in 50 of 59 pairs, and wrongly said 'wets' in 9 and 'does not wet' in 0, while guessing that metals alone are wetted gets 50. No nitride, silica or passivated face was among these. The search can miss a form's lowest cluster, and the slab, its mesh or a sheet's cell can be too small. A search of twice the effort from another seed, on 25 random pairs whose surface mostly stays intact, ended over 0.1 eV lower for 8 of 129 structures and as much higher for 1 (by at most 1.2 eV, or 11% of that one's binding against free atoms). It found 6 forms that the first hadn't, and missed 3. With a denser mesh (and a metal one layer thicker) or a wider sheet, the binding per atom of 12 clusters of four against free atoms moved by at most 0.09 eV (2%). Heaped less flat moved by at most 0.11 eV (10% of its mean size), but for one case whose new search missed the lowest heap, by 2.0 eV."], "members": [{"member": "Cu", "note": "A reacted structure lies 0.5 eV lower in r²SCAN+rVV10. Its own record lists doubts.", "r²SCAN+rVV10": 0.77, "PBEsol": 0.97, "HSE06+D3(BJ)": 0.38}, {"member": "Mo", "note": "Its flat form's atoms differ in height by 1.0 Å, so that form isn't a level layer. A reacted structure lies 2.2 eV lower in r²SCAN+rVV10. Its own record lists doubts.", "r²SCAN+rVV10": -1.1, "rev-vdW-DF2": -1.31, "HSE06+D3(BJ)": -1.02}], "agreement": {"margin": 0.05, "all methods": {"on_each_member's_sign": {"agree": 2, "disagree": 0}, "on_each_pair's_order": {"agree": 1, "disagree": 0}}, "HSE06+D3(BJ) against r²SCAN+rVV10": {"on_each_member's_sign": {"agree": 2, "disagree": 0}, "on_each_pair's_order": {"agree": 1, "disagree": 0}, "mean_difference": -0.155, "mean_absolute_difference_as_percent_of_the_mean_size": 25.1, "mean_absolute_difference_in_changes_between_members_as_percent_of_their_mean_size": 25.1}}}]}